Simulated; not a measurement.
{"material": "P2₁/m TaSe₃(001) on I-42d SiO₂(100)", "family": "metals on semiconductors and insulators", "design": {"substrate": "SiO2 I-42d", "film": "TaSe3", "fit": 1}, "method": "One abrupt interface between two stoichiometric slabs in vacuum, at 0 K, with the film strained to the substrate. Indices are on the axes of each space group's standard setting. Each crystal was relaxed beforehand in r²SCAN+rVV10 in VASP. The learned potential PET-MAD ranked its faces and endings, and with D3 chose the arrangement, and but for magnetic metals and some other magnets set the film's thinning and inner displacements and each slab's far face, which DFT holds as they are. r²SCAN+rVV10 in our DFT code (PAW, 480 eV, dipole correction) relaxed up to 6 Å on each side of the interface, and the same atoms of each slab alone, for up to three pairs of endings. The values are those of the pair with the highest work of separation less the cost of its two cuts, which is the potential's less what the bare slabs gain in DFT. That pair's bare substrate is then looked up in a table, made once beforehand, of the slabs that this library's calculations relaxed for the same cut of that face. The lowest in the same cell and on the same k-mesh is taken, unless one on another mesh, or in a smaller cell that tiles this one, is clearly lower. Any with more paired anions is passed over. The table's slab is run as it stands, in this cell and on this k-mesh, and here it's 1.07 J/m² lower than the search's own. So the work of separation, the substrate's bare levels and the dipole are that slab's. The bare film is the search's own, and may not be its lowest. The film is then joined to that slab again, as it is wherever under 0.5 J/m² of work is left. On that build the new cell ends 0.20 J/m² below the first, so it's reported, and its positions from the learned potential are that placing's. The single points of both bare slabs are then that build's too, as are the bulk runs that line the slabs up. HSE06's edges are from an earlier build, and keep the places that they have there against the middle of r²SCAN+rVV10's gap. Band edges are those of the unstrained bulk crystals in HSE06, plus any spin–orbit shift, lined up by the atoms' potentials in each slab's middle, and followed to the interface along any field there.", "check_against_measurements": {"summary": "The barriers were compared with published measurements on 249 pairs, whatever face was measured and with a pair's two barriers related by its measured gap, and were 0.45 eV off for electrons and 0.53 for holes (root mean square), with the largest misses on wide gaps. Their differences between two substrates under one metal beat predicting none, though for electrons only narrowly without the gaps of over 5 eV, but those between two metals on one substrate didn't: they were 0.44 eV off against 0.38, though 70% of those measured at 0.2 eV or more had the right sign. The works were compared with those of 62 pairs, mostly from liquid drops on ceramics or glass and then raised by 28% (the median by which the solid metals' calculated surface energies exceed their liquids' measured surface tensions), and were 0.76 J/m² too high on average, most of all on nitrides, SiC and diamond, and their differences were worse than predicting none (1.04 against 0.54 J/m²). The dipole is unchecked. Where two metals' barriers were calculated to differ by 0.65 eV or more, the measured difference was typically a third of that, so a ranking of metals is the calculation's, and may not hold in real contacts. The 25 electron barriers that were calculated at 0.6 eV or less, with 1.5 eV or more for holes, were 0.5 eV too low on average. About a fifth of the library was added after this comparison: most of its magnets, ordered alloys and semimetals, every crystal of over 24 atoms, and those with Pr, Nd or a noble gas. Eleven electron barriers with those metals, seven of them Cr's, were then 0.77 eV off, or 0.43 without Cr on BN, which was 2.2 eV too low. Three more were stopped unfinished.", "properties": {"electron barrier": {"bar": "missed, with an error in a change of substrate of 0.63 eV, against a bar of 0.40 and 1.31 for predicting no change", "least_change_taken_as_resolved": "0.65 eV"}, "hole barrier": {"bar": "missed, with an error in a change of substrate of 0.80 eV, against a bar of 0.40 and 1.71 for predicting no change", "least_change_taken_as_resolved": "0.8 eV"}}, "failed": {"a barrier's change between two metals on one substrate": "an error of 0.44 eV, against a bar of 0.40 and 0.38 for predicting no change", "work of separation": "an error in a change of 1.04 J/m², against a bar of 0.45 and 0.54 for predicting no change"}}, "known_limit": "Against measurements of liquid metals on crystals with a gap, this method's works of separation did worse than predicting no change. They are those of ideal, clean faces, and can be many times the measured ones, above all on diamond, SiC and nitrides. Our DFT code often warns that a k-mesh, which is shifted off Γ, lacks the crystal's symmetry. For 107 bulk crystals with that warning, the HSE06 gaps were within 0.1 eV of VASP's. Its effect on the slabs is untested.", "warnings": ["Nothing tests how far the two crystals would react in time, or whether this interface could be grown. Other faces, endings or oxygen contents can give very different values."], "caution": "Some of these results are doubtful; see the notes after them.", "substrate": {"formula": "SiO2", "space_group": "I-42d", "lattice_lengths_A": [4.886, 4.886, 7.298], "face": "(100)", "cells_in_the_ending": 1, "outer_planes_before_relaxing": "O, O at 0.7 Å, Si₂ at 1.2 Å, O at 1.7 Å (the cut goes through a plane of O₂, and leaves it partly filled, with O)", "on_the_relaxed_bare_face": "each element's outermost atom lies at a depth of 0.0 Å for O and 1.0 Å for Si", "hse06_gap_eV": 7.83, "r2scan_rvv10_gap_without_spin_orbit_coupling_eV": 6.54, "spin_orbit_coupling_included": false, "bare_ionisation_energy_eV": 9.75, "bare_electron_affinity_eV": 1.93}, "film": {"formula": "TaSe3", "space_group": "P2_1/m", "lattice_lengths_A": [9.876, 3.516, 10.539], "face": "(001)", "cells_in_the_ending": 1, "outer_planes_before_relaxing": "Se, Se₂ at 0.6 Å, Ta at 1.1 Å, Ta at 2.5 Å", "on_the_relaxed_bare_face": "each element's outermost atom lies at a depth of 0.0 Å for Se and 1.4 Å for Ta", "note": "The lattice lengths are the unstrained crystal's, and the bare levels the strained film's.", "bare_work_function_eV": 5.64}, "fit": "2 cells of TaSe₃(001) on 2 of SiO₂(100), with [010] along [001], in 71.3 Å² and 160 atoms; the film is strained by +3.8% and −1.1% in the plane and −0.1% along its normal", "values": {"electron_barrier_eV": 3.61, "hole_barrier_eV": 4.21, "work_of_separation_J_per_m2": 0.19, "shortest_distance_across_A": 3.31, "interface_dipole_eV": 0.1}, "standard_errors": {}, "definitions": {"electron_barrier_eV": "The substrate's conduction edge less the Fermi level.", "hole_barrier_eV": "The Fermi level less the substrate's valence edge.", "work_of_separation_J_per_m2": "The energy to part the interface into two relaxed slabs, with the film still strained.", "shortest_distance_across_A": "The shortest distance between an atom of the substrate and one of the film.", "interface_dipole_eV": "How far joining raises the film's levels against the substrate's, from where a common vacuum level puts them."}, "search": ["the learned potential PET-MAD, with D3's dispersion, relaxed 32 placings, and has a work of separation of 1.14 J/m² for the first joined cell, against its own bare slabs", "SiO₂ ends, before relaxing and in one cell of its face, in O, O at 0.7 Å, Si₂ at 1.2 Å, O at 1.7 Å (the cut goes through a plane of O₂, and leaves it partly filled, with O)", "TaSe₃ ends, before relaxing and in one cell of its face, in Se, Se₂ at 0.6 Å, Ta at 1.1 Å, Ta at 2.5 Å"], "other_endings": [], "bonding": "shortest distance across 3.31 Å (Se–O, the film's atom first); contacts within 1.17 times their covalent radii and 0.7 Å of both atoms' shortest: none", "structure": {"cell_A": [[0.0, 7.298, 0.0], [-9.771, 0.0, 0.0], [0.0, 0.0, 53.76]], "symbols": "O O Si Si O O O O Si Si O O O O Si Si O O O O Si Si O O O O Si Si O O O O Si Si O O O O Si Si O O O O Si Si O O O O Si Si O O O O Si Si O O O O Si Si O O O O Si Si O O O O Si Si O O O O Si Si O O O O Si Si O O O O Si Si O O Se Se Se Ta Ta Se Se Se Se Se Se Ta Ta Se Se Se Se Se Se Ta Ta Se Se Se Se Se Se Ta Ta Se Se Se Se Se Se Ta Ta Se Se Se Se Se Se Ta Ta Se Se Se Se Se Se Ta Ta Se Se Se Se Se Se Ta Ta Se Se Se", "substrate_atoms": 96, "positions_from_the_learned_potential_A": [[-0.8, 0.76, 7.08], [-3.82, 2.74, 7.75], [-5.05, 1.63, 8.13], [-2.72, 3.28, 8.71], [-1.26, 2.75, 8.86], [-3.02, 4.59, 9.53], [-4.34, 1.02, 9.51], [-1.14, 6.36, 10.19], [-2.4, 5.53, 10.74], [-9.73, 0.05, 10.7], [-3.59, 6.47, 11.23], [-0.53, 0.91, 11.94], [-1.92, 4.55, 11.93], [-3.66, 2.74, 12.64], [0.0, 1.82, 13.16], [-2.44, 3.65, 13.16], [-1.22, 2.74, 13.69], [-2.97, 4.56, 14.39], [-4.36, 0.91, 14.39], [-1.22, 6.39, 15.08], [-2.44, 5.47, 15.61], [-4.89, 0.0, 15.61], [-3.66, 6.39, 16.13], [-0.53, 0.91, 16.83], [-1.92, 4.56, 16.83], [-3.66, 2.74, 17.52], [0.0, 1.82, 18.05], [-2.44, 3.65, 18.05], [-1.22, 2.74, 18.58], [-2.97, 4.56, 19.27], [-4.36, 0.91, 19.27], [-1.22, 6.39, 19.97], [-2.44, 5.47, 20.49], [-4.89, 0.0, 20.49], [-3.66, 6.39, 20.99], [-0.29, 0.98, 21.74], [-2.18, 4.44, 21.69], [-2.94, 2.13, 22.79], [-9.38, 1.81, 22.94], [-2.0, 3.46, 22.94], [-0.42, 3.18, 23.02], [-2.4, 4.12, 24.38], [-4.89, 1.16, 24.4], [-1.12, 6.22, 23.45], [-2.33, 5.73, 24.48], [-5.24, 6.89, 24.52], [-3.83, 6.19, 24.22], [-1.55, 6.49, 25.74], [-5.68, 0.76, 7.08], [-8.7, 2.74, 7.75], [-0.17, 1.63, 8.13], [-7.6, 3.28, 8.71], [-6.15, 2.75, 8.86], [-7.91, 4.59, 9.53], [-9.23, 1.02, 9.51], [-6.03, 6.36, 10.19], [-7.28, 5.53, 10.74], [-4.84, 0.05, 10.7], [-8.48, 6.47, 11.23], [-5.41, 0.91, 11.94], [-6.8, 4.55, 11.93], [-8.55, 2.74, 12.64], [-4.89, 1.82, 13.16], [-7.33, 3.65, 13.16], [-6.11, 2.74, 13.69], [-7.86, 4.56, 14.39], [-9.24, 0.91, 14.39], [-6.11, 6.39, 15.08], [-7.33, 5.47, 15.61], [0.0, 0.0, 15.61], [-8.55, 6.39, 16.13], [-5.41, 0.91, 16.83], [-6.8, 4.56, 16.83], [-8.55, 2.74, 17.52], [-4.89, 1.82, 18.05], [-7.33, 3.65, 18.05], [-6.11, 2.74, 18.58], [-7.86, 4.56, 19.27], [-9.24, 0.91, 19.27], [-6.11, 6.39, 19.97], [-7.33, 5.47, 20.49], [0.0, 0.0, 20.49], [-8.55, 6.38, 20.99], [-5.16, 0.96, 21.77], [-7.02, 4.47, 21.69], [-7.81, 2.16, 22.73], [-4.53, 1.85, 22.97], [-6.9, 3.5, 22.93], [-5.31, 3.24, 23.0], [-7.34, 4.15, 24.35], [-9.61, 1.06, 24.36], [-6.51, 6.51, 23.52], [-7.25, 5.7, 24.77], [-0.28, 6.86, 24.73], [-8.71, 6.12, 25.24], [-6.03, 6.2, 25.8], [-8.76, 2.43, 46.68], [-5.7, 2.44, 45.97], [-2.96, 4.27, 45.72], [-7.55, 4.26, 45.29], [-3.81, 2.44, 44.01], [-8.52, 2.43, 43.64], [-1.95, 4.27, 43.44], [-5.64, 4.27, 43.3], [-3.92, 2.45, 41.26], [-7.61, 2.44, 41.17], [-1.08, 4.29, 40.87], [-5.75, 4.27, 40.57], [-2.02, 2.45, 39.18], [-6.62, 2.5, 38.86], [-3.89, 4.28, 38.6], [-0.4, 4.27, 38.08], [-2.37, 2.45, 36.4], [-8.65, 2.45, 35.89], [-5.92, 4.23, 35.63], [-0.74, 4.27, 35.3], [-6.78, 2.45, 33.91], [-1.68, 2.44, 33.62], [-4.92, 4.28, 33.31], [-8.62, 4.29, 33.22], [-6.93, 2.46, 31.18], [-0.86, 2.46, 31.08], [-4.07, 4.29, 30.81], [-8.78, 4.28, 30.47], [-5.03, 2.46, 29.15], [-9.55, 2.46, 28.74], [-6.88, 4.29, 28.5], [-3.85, 4.29, 27.73], [-8.76, 6.08, 46.68], [-5.7, 6.09, 45.97], [-2.96, 0.62, 45.72], [-7.55, 0.61, 45.29], [-3.81, 6.09, 44.01], [-8.52, 6.08, 43.64], [-1.95, 0.62, 43.44], [-5.64, 0.62, 43.3], [-3.92, 6.1, 41.26], [-7.61, 6.09, 41.17], [-1.08, 0.64, 40.87], [-5.75, 0.62, 40.57], [-2.02, 6.1, 39.18], [-6.62, 6.15, 38.86], [-3.89, 0.63, 38.6], [-0.4, 0.63, 38.08], [-2.37, 6.1, 36.4], [-8.65, 6.1, 35.89], [-5.92, 0.58, 35.63], [-0.74, 0.62, 35.3], [-6.78, 6.1, 33.91], [-1.68, 6.09, 33.62], [-4.92, 0.63, 33.31], [-8.62, 0.64, 33.22], [-6.93, 6.11, 31.18], [-0.86, 6.11, 31.08], [-4.07, 0.64, 30.81], [-8.78, 0.64, 30.47], [-5.03, 6.11, 29.15], [-9.55, 6.11, 28.74], [-6.88, 0.64, 28.5], [-3.85, 0.64, 27.73]], "relaxed_positions_A": [[-0.8, 0.76, 7.08], [-3.82, 2.74, 7.75], [-5.05, 1.63, 8.13], [-2.72, 3.28, 8.71], [-1.26, 2.75, 8.86], [-3.02, 4.59, 9.53], [-4.34, 1.02, 9.51], [-1.14, 6.36, 10.19], [-2.4, 5.53, 10.74], [-9.73, 0.05, 10.7], [-3.59, 6.47, 11.23], [-0.53, 0.91, 11.94], [-1.92, 4.55, 11.93], [-3.66, 2.74, 12.64], [0.0, 1.82, 13.16], [-2.44, 3.65, 13.16], [-1.22, 2.74, 13.69], [-2.97, 4.56, 14.39], [-4.36, 0.91, 14.39], [-1.22, 6.39, 15.08], [-2.44, 5.47, 15.61], [-4.89, 0.0, 15.61], [-3.66, 6.39, 16.13], [-0.53, 0.91, 16.83], [-1.92, 4.56, 16.83], [-3.66, 2.74, 17.52], [0.0, 1.82, 18.05], [-2.44, 3.65, 18.05], [-1.22, 2.74, 18.58], [-2.97, 4.56, 19.27], [-4.36, 0.91, 19.27], [-1.22, 6.39, 19.97], [-2.44, 5.47, 20.49], [-4.89, 0.0, 20.49], [-3.66, 6.39, 20.99], [-0.29, 0.98, 21.74], [-2.17, 4.44, 21.69], [-2.94, 2.13, 22.78], [-9.37, 1.8, 22.94], [-2.01, 3.45, 22.94], [-0.43, 3.17, 23.03], [-2.42, 4.12, 24.37], [-4.91, 1.18, 24.4], [-1.12, 6.21, 23.46], [-2.33, 5.73, 24.5], [-5.24, 6.91, 24.53], [-3.83, 6.21, 24.23], [-1.54, 6.47, 25.75], [-5.68, 0.76, 7.08], [-8.7, 2.74, 7.75], [-0.17, 1.63, 8.13], [-7.6, 3.28, 8.71], [-6.15, 2.75, 8.86], [-7.91, 4.59, 9.53], [-9.23, 1.02, 9.51], [-6.03, 6.36, 10.19], [-7.28, 5.53, 10.74], [-4.84, 0.05, 10.7], [-8.48, 6.47, 11.23], [-5.41, 0.91, 11.94], [-6.8, 4.55, 11.93], [-8.55, 2.74, 12.64], [-4.89, 1.82, 13.16], [-7.33, 3.65, 13.16], [-6.11, 2.74, 13.69], [-7.86, 4.56, 14.39], [-9.24, 0.91, 14.39], [-6.11, 6.39, 15.08], [-7.33, 5.47, 15.61], [0.0, 0.0, 15.61], [-8.55, 6.39, 16.13], [-5.41, 0.91, 16.83], [-6.8, 4.56, 16.83], [-8.55, 2.74, 17.52], [-4.89, 1.82, 18.05], [-7.33, 3.65, 18.05], [-6.11, 2.74, 18.58], [-7.86, 4.56, 19.27], [-9.24, 0.91, 19.27], [-6.11, 6.39, 19.97], [-7.33, 5.47, 20.49], [0.0, 0.0, 20.49], [-8.55, 6.39, 20.99], [-5.16, 0.96, 21.76], [-7.03, 4.48, 21.69], [-7.81, 2.16, 22.72], [-4.53, 1.85, 22.96], [-6.89, 3.49, 22.93], [-5.3, 3.25, 22.98], [-7.33, 4.14, 24.36], [-9.59, 1.04, 24.36], [-6.51, 6.51, 23.54], [-7.24, 5.68, 24.78], [-0.27, 6.85, 24.73], [-8.71, 6.11, 25.25], [-6.03, 6.2, 25.81], [-8.77, 2.44, 46.65], [-5.72, 2.45, 45.94], [-2.97, 4.27, 45.68], [-7.57, 4.26, 45.26], [-3.83, 2.45, 43.97], [-8.53, 2.44, 43.61], [-1.97, 4.28, 43.4], [-5.66, 4.27, 43.27], [-3.94, 2.46, 41.23], [-7.63, 2.45, 41.14], [-1.09, 4.29, 40.84], [-5.77, 4.28, 40.54], [-2.04, 2.46, 39.15], [-6.63, 2.51, 38.82], [-3.91, 4.29, 38.56], [-0.42, 4.28, 38.05], [-2.38, 2.46, 36.37], [-8.66, 2.46, 35.86], [-5.94, 4.24, 35.6], [-0.76, 4.28, 35.27], [-6.8, 2.46, 33.88], [-1.7, 2.45, 33.59], [-4.94, 4.29, 33.28], [-8.64, 4.29, 33.19], [-6.94, 2.47, 31.15], [-0.87, 2.46, 31.06], [-4.06, 4.31, 30.78], [-8.79, 4.29, 30.44], [-5.03, 2.47, 29.13], [-9.58, 2.47, 28.71], [-6.89, 4.29, 28.47], [-3.83, 4.29, 27.71], [-8.77, 6.09, 46.65], [-5.72, 6.09, 45.94], [-2.97, 0.62, 45.68], [-7.57, 0.61, 45.26], [-3.83, 6.1, 43.97], [-8.53, 6.09, 43.61], [-1.97, 0.63, 43.4], [-5.66, 0.62, 43.27], [-3.94, 6.11, 41.23], [-7.63, 6.1, 41.14], [-1.09, 0.64, 40.84], [-5.77, 0.63, 40.54], [-2.04, 6.11, 39.15], [-6.63, 6.15, 38.82], [-3.91, 0.64, 38.56], [-0.42, 0.63, 38.05], [-2.38, 6.11, 36.37], [-8.66, 6.11, 35.86], [-5.94, 0.59, 35.6], [-0.76, 0.63, 35.27], [-6.8, 6.11, 33.88], [-1.7, 6.1, 33.59], [-4.94, 0.64, 33.28], [-8.64, 0.64, 33.19], [-6.94, 6.12, 31.14], [-0.86, 6.11, 31.06], [-4.06, 0.64, 30.79], [-8.79, 0.65, 30.44], [-5.03, 6.12, 29.11], [-9.57, 6.12, 28.72], [-6.88, 0.66, 28.48], [-3.81, 0.66, 27.74]], "largest_force_eV_per_A": 0.037}, "notes_on_the_results": {"warnings": ["The slab of SiO₂ carries a field, by which its levels are put 0.16 eV higher at the interface than in its middle. The values are less sure for that.", "Alone, the slab of SiO₂ has states deep in its gap, as a face that isn't fully reconstructed does. Its bare levels, the dipole and the work may therefore be far from a real surface's, and so may the line-up where the crystals hardly bond.", "The joined cell has rearranged, moving an atom of O in SiO₂ by 2.1 Å, and another search could end elsewhere.", "Alone, the slab of SiO₂ has rearranged, moving an atom of O by 2.1 Å, much as in the joined cell. Its bare levels are that slab's, and the work is measured against it.", "The comparison with measurements had each search's own bare slabs and joined cell, so it doesn't test a work that is found this way."]}, "run_times": ["structure search with the learned potential PET-MAD and D3 (160 atoms): 466 s on 16 vCPUs (AMD EPYC).", "r²SCAN+rVV10 potentials and edges of a bulk crystal in our DFT code (6 atoms): 6 s on 16 vCPUs (AMD EPYC).", "HSE06 band edges of a bulk crystal in our DFT code (6 atoms): 8 s on 16 vCPUs (AMD EPYC).", "r²SCAN+rVV10 relaxation of a slab in our DFT code, 3 runs (64 to 160 atoms): 73 to 519 s each on 16 vCPUs (Intel Xeon).", "r²SCAN+rVV10 single point of a slab in our DFT code (160 atoms): 335 s on 60 vCPUs (AMD EPYC).", "r²SCAN+rVV10 single point of a slab in our DFT code, 2 runs (64 to 96 atoms): 122 to 123 s each on 16 vCPUs (AMD EPYC).", "r²SCAN+rVV10 single point of the table's slab in our DFT code (96 atoms): 311 s on 16 vCPUs (Intel Xeon).", "r²SCAN+rVV10 single point of a slab in our DFT code, 2 runs (160 atoms): 221 to 271 s each on 32 vCPUs (AMD EPYC, Intel Xeon).", "r²SCAN+rVV10 single point of a slab in our DFT code, 2 runs (64 to 96 atoms): 74 to 130 s each on 16 vCPUs (AMD EPYC, Intel Xeon).", "potentials and band edges of a bulk crystal in our DFT code, in r²SCAN+rVV10 (6 atoms): 9 s on 16 vCPUs (AMD EPYC).", "search of a film's placings with the learned potential PET-MAD and D3 (160 atoms): 83 s on 16 vCPUs (Intel Xeon).", "r²SCAN+rVV10 relaxation of a slab in our DFT code (160 atoms): 280 s on 16 vCPUs (Intel Xeon).", "HSE06 band edges of SiO₂, at listed points and over the zone, in our DFT code (6 atoms): 9 s on 16 vCPUs (AMD EPYC)."]}